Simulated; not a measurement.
{"property": "wetting of a surface by a metal: the energies of its first pseudomorphic layers", "metal": "Au", "substrate": "Rh(111)", "series": ["Whole layers on Rh(111), by the metal", "Whole layers of Au, by the substrate"], "slab": "The slab was cut from the bulk crystal, and its lowest 2 atoms are held. Its cell has 8 atoms.", "method": "Plane-wave PAW DFT, with a dipole correction, a 18×18 k-mesh and 0.15 eV of Gaussian smearing, from which the energies are extrapolated to none. r²SCAN+rVV10 (cutoff 450 eV) chose the structures. PBEsol (420 eV), rev-vdW-DF2 (420 eV) and RPBE (420 eV) relaxed those again wherever they give a value, with no wider search. Each of these has its own lattice constant. In the DFT code each final energy had a search for lower electronic states with collinear spins, which doesn't try every magnetic order. There is no spin–orbit, zero-point or thermal term, and no vibrations were calculated. The free atom is in each method's lowest state, which needn't be the real atom's.", "search": "Each layer has one atom in the face's smallest cell. It was relaxed from each deep hollow of the best stack so far. Each method then relaxed the best again from a shifted start with no symmetry, while the other places may be saddles. The buried layer began as the first, with its atom and the substrate's top one swapped. The face's smallest cell allows nothing with a longer period, such as a slightly denser or looser layer, a dislocation, a ripple, or an alloy or antiferromagnetic order within a layer, any of which could lie lower. The clean face is unreconstructed too, which favours wetting where the real one reconstructs.", "definitions": "A layer's energy is the best stack's with it less the best without it, for each atom, over the unstrained bulk metal. If the first is negative, a whole layer is lower than large islands on this bare surface, so the metal wets it in equilibrium. If it's positive, this pseudomorphic layer alone doesn't wet.", "known_errors": "This method missed our own mark against measurements. In r²SCAN+rVV10 the first layer's sign gave the observed growth in 29 of 35 pairs, and wrongly said 'wets' in 1 and 'does not wet' in 5, while guessing that metals alone are wetted gets 29. Most of the latter misses are cobalt's. Real growth needn't be in equilibrium, and no nitride or carbide was among those pairs. On twelve of their own faces, metals' layers, which should be zero, were within 0.04 eV of it (about 1% of their cohesive energies). The smallest cell can hold a layer that isn't stable. Growing a stack layer by layer can miss a lower one. ", "doubts": ["Some of these results are doubtful; see the notes after them."], "layers'_energies_over_the_bulk_metal_eV": {"layer 1": {"r²SCAN+rVV10": -0.29, "PBEsol": -0.31, "rev-vdW-DF2": -0.28, "RPBE": -0.27}, "layer 2": {"r²SCAN+rVV10": 0.08, "PBEsol": 0.09, "rev-vdW-DF2": 0.08, "RPBE": 0.07}, "layer 3": {"r²SCAN+rVV10": 0.16, "PBEsol": 0.16, "rev-vdW-DF2": 0.16, "RPBE": 0.13}}, "agreement_on_the_sign": {"layer 1": "all 4 methods agree", "layer 2": "all 4 methods agree", "layer 3": "all 4 methods agree"}, "first_layer's_change_of_the_surface_energy_J_per_m2": {"r²SCAN+rVV10": -0.74, "PBEsol": -0.8, "rev-vdW-DF2": -0.72, "RPBE": -0.67}, "first_layer's_binding_against_free_atoms_eV": {"r²SCAN+rVV10": 4.11, "PBEsol": 4.04, "rev-vdW-DF2": 3.65, "RPBE": 2.73}, "first_layer_buried_under_the_substrate's_top_layer_over_lying_on_it_eV": {"r²SCAN+rVV10": 0.85, "PBEsol": 0.9, "rev-vdW-DF2": 0.86, "RPBE": 0.83}, "free_atom's_unpaired_electrons": {"r²SCAN+rVV10": 1.0, "PBEsol": 1.0, "rev-vdW-DF2": 1.0, "RPBE": 1.0}, "bulk_metal_cohesive_energy_eV": {"r²SCAN+rVV10": 3.82, "PBEsol": 3.73, "rev-vdW-DF2": 3.37, "RPBE": 2.46}, "in_r²SCAN+rVV10": {"surface_cell_ang": [[2.679, 0.0], [1.339, 2.32]], "bulk_metal": "fcc, with a = 4.101 Å", "principal_strains_of_the_layers_percent": {"against its own fcc (111)": [-7.6, -7.6]}, "clean_slab": {"work_function_eV": 5.24}, "with 1 layer": {"neighbours_beneath_from_the_first_layer_up": ["3 Rh at 2.90 Å, and straight above Rh at a depth of 6.78 Å"], "top_layer's_other_places_over_this_one_eV": {"2 Rh at 2.91 Å and 1 Rh at 2.92 Å, and straight above Rh at a depth of 4.62 Å": 0.03}, "bader_charges_from_the_first_layer_up_e": [-0.07], "Hirshfeld_moments_from_the_first_layer_up_muB": [0.0], "top_layer's_d_band_centre_within_-10_to_8_eV_of_the_Fermi_level_eV": -4.1, "work_function_eV": 5.29, "atoms_ang": ["Rh 1.339 0.773 2.000", "Rh 2.679 1.547 4.187", "Rh 0.000 0.000 6.353", "Rh 1.340 0.774 8.554", "Rh 2.679 1.547 10.744", "Rh 0.001 0.000 12.938", "Rh 1.341 0.774 15.117", "Rh 2.680 1.547 17.266", "Au 4.020 2.321 19.717"]}, "with 2 layers": {"neighbours_beneath_from_the_first_layer_up": ["3 Rh at 2.87 Å, and straight above Rh at a depth of 6.75 Å", "3 Au at 3.14 Å, and straight above Rh at a depth of 7.30 Å"], "top_layer's_other_places_over_this_one_eV": {"1 Au at 3.13 Å and 2 Au at 3.15 Å, and straight above Rh at a depth of 5.16 Å": 0.0}, "bader_charges_from_the_first_layer_up_e": [-0.05, -0.02], "Hirshfeld_moments_from_the_first_layer_up_muB": [0.0, 0.0], "top_layer's_d_band_centre_within_-10_to_8_eV_of_the_Fermi_level_eV": -3.96, "work_function_eV": 5.43, "atoms_ang": ["Rh 1.339 0.773 2.000", "Rh 2.679 1.547 4.187", "Rh 0.000 0.000 6.354", "Rh 1.339 0.773 8.552", "Rh 2.679 1.547 10.739", "Rh 0.000 0.000 12.931", "Rh 1.340 0.773 15.113", "Rh 2.679 1.547 17.258", "Au 4.019 2.320 19.680", "Au 5.364 3.097 22.413"]}, "with 3 layers": {"neighbours_beneath_from_the_first_layer_up": ["3 Rh at 2.87 Å, and straight above Rh at a depth of 6.75 Å", "1 Au at 3.06 Å, 1 Au at 3.07 Å and 1 Au at 3.08 Å, and straight above Rh at a depth of 7.21 Å", "1 Au at 3.18 Å, 1 Au at 3.19 Å and 1 Au at 3.22 Å, and straight above Au at a depth of 5.45 Å"], "top_layer's_other_places_over_this_one_eV": {"3 Au at 3.20 Å, and straight above Rh at a depth of 7.87 Å": 0.0}, "bader_charges_from_the_first_layer_up_e": [-0.04, 0.0, -0.02], "Hirshfeld_moments_from_the_first_layer_up_muB": [0.0, 0.0, 0.0], "top_layer's_d_band_centre_within_-10_to_8_eV_of_the_Fermi_level_eV": -3.85, "work_function_eV": 5.53, "atoms_ang": ["Rh 1.339 0.773 2.000", "Rh 2.679 1.547 4.187", "Rh 0.000 0.000 6.354", "Rh 1.340 0.773 8.552", "Rh 2.679 1.547 10.739", "Rh 0.001 0.000 12.930", "Rh 1.340 0.773 15.114", "Rh 2.680 1.546 17.260", "Au 4.021 2.320 19.677", "Au 5.387 3.096 22.326", "Au 8.120 4.632 25.122"]}, "with the buried layer": {"top_atoms_ang": ["Rh -0.004 -0.002 12.924", "Rh 1.334 0.770 15.075", "Au 2.672 1.543 17.477", "Rh 4.011 2.316 19.863"]}}, "notes_on_the_results": {"doubts": ["The clean slab is magnetic in r²SCAN+rVV10, which may be an artefact, and the energies there include whatever of that magnetism the metal quenches.", "With the stack of 3, a layer moved from r²SCAN+rVV10's structure by 1.6 Å in RPBE, so that energy is of another structure, which also affects any that is counted from it."]}, "run_times": ["r²SCAN+rVV10 relaxation of a bulk metal in the DFT code, 2 runs (1 atoms): 8 to 9 s each on 8 vCPUs (AMD EPYC).", "r²SCAN+rVV10 relaxation of a clean slab (8 atoms): 145 s on 16 vCPUs (AMD EPYC).", "r²SCAN+rVV10 relaxation of whole layers, with the search for lower states, in the DFT code, 9 runs (9 to 11 atoms): 501 to 1,183 s each on 8 vCPUs (AMD EPYC).", "r²SCAN+rVV10 relaxation of whole layers from a shifted start, with no symmetry, in the DFT code, 4 runs (9 to 11 atoms): 127 to 233 s each on 8 vCPUs (AMD EPYC, Intel Xeon).", "PBEsol relaxation of a bulk metal in the DFT code, 2 runs (1 atoms): 7 to 8 s each on 8 vCPUs (AMD EPYC).", "PBEsol relaxation of a clean slab (8 atoms): 5 s on 16 vCPUs (AMD EPYC).", "PBEsol relaxation of whole layers, with the search for lower states, in the DFT code, 4 runs (9 to 11 atoms): 121 to 223 s each on 8 vCPUs (AMD EPYC).", "PBEsol relaxation of whole layers from a shifted start, with no symmetry, in the DFT code, 4 runs (9 to 11 atoms): 40 to 138 s each on 8 vCPUs (AMD EPYC).", "rev-vdW-DF2 relaxation of a bulk metal in the DFT code, 2 runs (1 atoms): 7 to 8 s each on 8 vCPUs (AMD EPYC).", "rev-vdW-DF2 relaxation of a clean slab (8 atoms): 6 s on 16 vCPUs (AMD EPYC).", "rev-vdW-DF2 relaxation of whole layers, with the search for lower states, in the DFT code, 4 runs (9 to 11 atoms): 137 to 184 s each on 8 vCPUs (AMD EPYC).", "rev-vdW-DF2 relaxation of whole layers from a shifted start, with no symmetry, in the DFT code, 4 runs (9 to 11 atoms): 33 to 151 s each on 8 vCPUs (AMD EPYC).", "RPBE relaxation of a bulk metal in the DFT code, 2 runs (1 atoms): 7 to 8 s each on 8 vCPUs (AMD EPYC).", "RPBE relaxation of a clean slab (8 atoms): 5 s on 16 vCPUs (AMD EPYC).", "RPBE relaxation of whole layers, with the search for lower states, in the DFT code, 4 runs (9 to 11 atoms): 132 to 430 s each on 8 vCPUs (AMD EPYC).", "RPBE relaxation of whole layers from a shifted start, with no symmetry, in the DFT code, 4 runs (9 to 11 atoms): 34 to 152 s each on 8 vCPUs (AMD EPYC).", "r²SCAN+rVV10 single point of a clean slab, with the search for lower states, in the DFT code (8 atoms): 157 s on 16 vCPUs (AMD EPYC).", "r²SCAN+rVV10 states of a free atom in the DFT code (1 atoms): 21 s on 8 vCPUs (AMD EPYC).", "PBEsol single point of a clean slab, with the search for lower states, in the DFT code (8 atoms): 37 s on 16 vCPUs (AMD EPYC).", "PBEsol states of a free atom in the DFT code (1 atoms): 10 s on 8 vCPUs (AMD EPYC).", "rev-vdW-DF2 single point of a clean slab, with the search for lower states, in the DFT code (8 atoms): 48 s on 16 vCPUs (AMD EPYC).", "rev-vdW-DF2 states of a free atom in the DFT code (1 atoms): 17 s on 8 vCPUs (AMD EPYC).", "RPBE single point of a clean slab, with the search for lower states, in the DFT code (8 atoms): 50 s on 16 vCPUs (AMD EPYC).", "RPBE states of a free atom in the DFT code (1 atoms): 9 s on 8 vCPUs (AMD EPYC)."]}